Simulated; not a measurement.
{"material": "Fm-3m CeO₂(111) on Cmc2₁ Rb₂S₃(110)", "family": "junctions of semiconductors and insulators", "design": {"substrate": "Rb2S3", "film": "CeO2", "fit": 1}, "method": "One abrupt interface between two stoichiometric slabs in vacuum, at 0 K, with the film strained to the substrate. Indices are on the axes of each space group's standard setting. Each crystal was relaxed beforehand in r²SCAN+rVV10 in VASP. The learned potential PET-MAD ranked its faces and endings, and with D3 chose the arrangement, and but for magnetic metals and some other magnets set the film's thinning and inner displacements and each slab's far face, which DFT holds as they are. r²SCAN+rVV10 in our DFT code (PAW, 480 eV, dipole correction) relaxed up to 6 Å on each side of the interface, and the same atoms of each slab alone, for up to three pairs of endings. The values are those of the pair with the highest work of separation less the cost of its two cuts, which is the potential's less what the bare slabs gain in DFT. Band edges are those of the unstrained bulk crystals in HSE06, plus any spin–orbit shift from r²SCAN in VASP, lined up by the atoms' potentials in each slab's middle, and followed to the interface along any field there.", "check_against_measurements": {"summary": "The valence offsets were compared with published measurements on 103 pairs, whatever face was measured, and the conduction offsets on 40, many of them derived from measured gaps. They were 0.91 and 0.93 eV off (root mean square). Half of the valence offsets were within 0.38 eV, but 19 missed by over 1 eV, and the worst by 3.9 eV. Sorted afterwards, those with a face that is said to be made neutral by a partly filled plane, or with a warning of a field, did no better than predicting no change, and those with a gap of over 6 eV were about 1.2 eV off. The work and the dipole are unchecked. About a fifth of the library was added after this comparison: most of its magnets, ordered alloys and semimetals, every crystal of over 24 atoms, and those with Pr, Nd or a noble gas.", "properties": {"valence offset": {"bar": "missed, with a mean error in a change of 0.92 eV, against a bar of 0.35 and 1.76 for predicting no change", "least_change_taken_as_resolved": "0.95 eV"}, "conduction offset": {"bar": "missed, with a mean error in a change of 0.70 eV, against a bar of 0.35 and 1.42 for predicting no change", "least_change_taken_as_resolved": "0.95 eV"}}}, "warnings": ["Nothing tests how far the two crystals would react in time, or whether this interface could be grown. Other faces, endings or oxygen contents can give very different values."], "substrate": {"formula": "Rb2S3", "space_group": "Cmc2_1", "lattice_lengths_A": [7.463, 10.368, 7.638], "face": "(110)", "cells_in_the_ending": 1, "outer_planes_before_relaxing": "RbS, S at 1.3 Å, RbS at 2.1 Å, RbS at 3.1 Å", "on_the_relaxed_bare_face": "each element's outermost atom lies at a depth of 0.0 Å for S and 0.0 Å for Rb", "hse06_gap_eV": 2.4, "r2scan_rvv10_gap_without_spin_orbit_coupling_eV": 1.59, "spin_orbit_coupling_included": true, "bare_ionisation_energy_eV": 4.1, "bare_electron_affinity_eV": 1.71}, "film": {"formula": "CeO2", "space_group": "Fm-3m", "lattice_lengths_A": [5.422, 5.422, 5.422], "face": "(111)", "cells_in_the_ending": 1, "outer_planes_before_relaxing": "O, Ce at 0.8 Å, O at 1.6 Å", "on_the_relaxed_bare_face": "each element's outermost atom lies at a depth of 0.0 Å for O and 0.8 Å for Ce", "note": "The lattice lengths are the unstrained crystal's, and the bare levels the strained film's.", "hse06_gap_eV": 3.48, "r2scan_rvv10_gap_without_spin_orbit_coupling_eV": 2.23, "spin_orbit_coupling_included": true, "bare_ionisation_energy_eV": 7.43, "bare_electron_affinity_eV": 3.95}, "fit": "4 cells of CeO₂(111) on 1 of Rb₂S₃(110), with [1-21] along [1-10], in 48.8 Å² and 102 atoms; the film is strained by −0.4% and −3.8% in the plane and +2.7% along its normal", "values": {"valence_offset_eV": -2.26, "conduction_offset_eV": -1.18, "work_of_separation_J_per_m2": 0.39, "shortest_distance_across_A": 2.64, "interface_dipole_eV": 1.06, "alignment": "staggered (type II), with the lower conduction edge in CeO₂ and the higher valence edge in Rb₂S₃"}, "standard_errors": {}, "definitions": {"valence_offset_eV": "The film's valence edge less the substrate's.", "conduction_offset_eV": "The film's conduction edge less the substrate's.", "work_of_separation_J_per_m2": "The energy to part the interface into two relaxed slabs, with the film still strained.", "shortest_distance_across_A": "The shortest distance between an atom of the substrate and one of the film.", "interface_dipole_eV": "How far joining raises the film's levels against the substrate's, from where a common vacuum level puts them."}, "search": ["the learned potential PET-MAD, with D3's dispersion, relaxed 32 placings, and has a work of separation of 0.48 J/m² for this one", "Rb₂S₃ ends, before relaxing and in one cell of its face, in RbS, S at 1.3 Å, RbS at 2.1 Å, RbS at 3.1 Å", "CeO₂ ends, before relaxing and in one cell of its face, in O, Ce at 0.8 Å, O at 1.6 Å"], "other_endings": [], "bonding": "shortest distance across 2.64 Å (O–S, the film's atom first); contacts within 1.17 times their covalent radii and 0.7 Å of both atoms' shortest: O–Rb 6.1 per nm² at 3.02–3.19 Å, Ce–S 2.0 per nm² at 3.14 Å", "structure": {"cell_A": [[6.388, 0.0, 0.0], [0.0, 7.638, 0.0], [0.0, 0.0, 50.4]], "symbols": "Rb S S Rb S S Rb S S Rb Rb S S Rb S S Rb S S Rb Rb S S Rb S S Rb S S Rb O Ce O O Ce O O Ce O O Ce O O Ce O O Ce O O Ce O O Ce O O Ce O O Ce O O Ce O O Ce O O Ce O O Ce O O Ce O O Ce O O Ce O O Ce O O Ce O O Ce O O Ce O O Ce O O Ce O O Ce O", "substrate_atoms": 30, "positions_from_the_learned_potential_A": [[0.75, 0.17, 6.92], [3.95, 0.98, 6.89], [2.84, 2.27, 8.08], [3.65, 5.79, 8.71], [0.47, 5.08, 8.95], [2.24, 1.22, 9.78], [5.45, 2.1, 9.92], [6.28, 6.23, 10.6], [4.93, 5.06, 11.68], [1.73, 3.84, 11.95], [2.93, 0.02, 12.82], [6.15, 1.25, 13.08], [4.81, 2.42, 14.17], [5.66, 5.95, 14.78], [2.49, 5.07, 15.04], [4.2, 1.25, 15.79], [1.03, 2.13, 16.05], [1.88, 6.24, 16.66], [0.54, 5.07, 17.75], [3.76, 3.84, 18.01], [4.95, 0.08, 18.88], [1.83, 1.28, 19.2], [0.45, 2.44, 20.26], [1.25, 5.97, 20.88], [4.43, 5.08, 20.91], [6.09, 1.22, 21.76], [2.87, 1.81, 22.68], [3.96, 6.2, 22.59], [2.73, 5.04, 23.77], [5.96, 3.94, 23.6], [3.6, 0.17, 43.51], [4.7, 2.08, 42.7], [5.76, 0.17, 41.88], [4.73, 2.08, 40.32], [5.8, 0.18, 39.5], [3.67, 0.17, 38.69], [5.83, 0.17, 37.11], [3.7, 0.17, 36.3], [4.76, 2.08, 35.49], [3.7, 0.17, 33.9], [4.76, 2.08, 33.08], [5.82, 0.17, 32.27], [4.79, 2.08, 30.68], [5.85, 0.17, 29.9], [3.71, 0.15, 29.05], [5.87, 0.2, 27.5], [3.74, 0.18, 26.67], [4.83, 2.13, 25.74], [3.6, 3.99, 43.51], [4.7, 5.9, 42.7], [5.76, 3.99, 41.88], [4.73, 5.9, 40.32], [5.8, 3.99, 39.5], [3.67, 3.99, 38.69], [5.83, 3.99, 37.11], [3.7, 3.99, 36.3], [4.76, 5.9, 35.49], [3.7, 3.99, 33.9], [4.76, 5.9, 33.08], [5.82, 3.99, 32.27], [4.8, 5.91, 30.69], [5.85, 4.0, 29.89], [3.71, 4.01, 29.07], [5.85, 3.98, 27.52], [3.75, 3.99, 26.64], [4.97, 5.89, 25.85], [0.41, 2.08, 43.51], [1.5, 3.99, 42.7], [2.56, 2.08, 41.88], [1.53, 3.99, 40.32], [2.6, 2.08, 39.5], [0.47, 2.08, 38.69], [2.64, 2.08, 37.11], [0.5, 2.08, 36.3], [1.56, 3.99, 35.49], [0.51, 2.08, 33.9], [1.57, 3.99, 33.08], [2.63, 2.08, 32.27], [1.59, 4.0, 30.69], [2.67, 2.09, 29.89], [0.54, 2.08, 29.07], [2.73, 2.09, 27.51], [0.56, 2.07, 26.75], [1.52, 3.87, 25.86], [0.41, 5.9, 43.51], [1.5, 0.17, 42.7], [2.56, 5.9, 41.88], [1.53, 0.17, 40.32], [2.6, 5.9, 39.5], [0.47, 5.9, 38.69], [2.64, 5.9, 37.11], [0.5, 5.9, 36.3], [1.56, 0.17, 35.49], [0.51, 5.9, 33.9], [1.57, 0.17, 33.08], [2.63, 5.9, 32.27], [1.59, 0.17, 30.69], [2.66, 5.9, 29.89], [0.54, 5.91, 29.04], [2.72, 5.88, 27.43], [0.56, 5.91, 26.69], [1.68, 0.25, 25.85]], "relaxed_positions_A": [[0.75, 0.17, 6.92], [3.95, 0.98, 6.89], [2.84, 2.27, 8.08], [3.65, 5.79, 8.71], [0.47, 5.08, 8.95], [2.24, 1.22, 9.78], [5.45, 2.1, 9.92], [6.28, 6.23, 10.6], [4.93, 5.06, 11.68], [1.73, 3.84, 11.95], [2.93, 0.02, 12.82], [6.15, 1.25, 13.08], [4.81, 2.42, 14.17], [5.66, 5.95, 14.78], [2.49, 5.07, 15.04], [4.2, 1.25, 15.79], [1.03, 2.13, 16.05], [1.88, 6.24, 16.66], [0.54, 5.07, 17.75], [3.76, 3.84, 18.01], [4.96, 0.06, 18.84], [1.86, 1.29, 19.23], [0.44, 2.42, 20.27], [1.23, 5.97, 20.85], [4.39, 5.07, 20.94], [6.1, 1.19, 21.79], [2.91, 1.87, 22.5], [3.93, 6.22, 22.61], [2.74, 5.05, 23.86], [5.97, 3.94, 23.55], [3.59, 0.17, 43.51], [4.69, 2.08, 42.7], [5.75, 0.17, 41.88], [4.72, 2.08, 40.32], [5.79, 0.18, 39.5], [3.66, 0.17, 38.69], [5.82, 0.17, 37.11], [3.69, 0.17, 36.3], [4.75, 2.08, 35.49], [3.69, 0.17, 33.9], [4.75, 2.08, 33.09], [5.81, 0.17, 32.27], [4.79, 2.08, 30.68], [5.85, 0.17, 29.88], [3.71, 0.15, 29.04], [5.86, 0.2, 27.5], [3.75, 0.19, 26.66], [4.82, 2.12, 25.74], [3.59, 3.99, 43.51], [4.69, 5.9, 42.7], [5.75, 3.99, 41.88], [4.72, 5.9, 40.32], [5.79, 3.99, 39.5], [3.66, 3.99, 38.69], [5.82, 3.99, 37.11], [3.69, 3.99, 36.3], [4.75, 5.9, 35.49], [3.69, 3.99, 33.9], [4.75, 5.9, 33.09], [5.81, 3.99, 32.27], [4.79, 5.91, 30.68], [5.84, 4.0, 29.87], [3.7, 4.01, 29.06], [5.84, 3.97, 27.52], [3.74, 3.99, 26.64], [4.98, 5.9, 25.86], [0.4, 2.08, 43.51], [1.5, 3.99, 42.7], [2.56, 2.08, 41.88], [1.53, 3.99, 40.32], [2.6, 2.08, 39.5], [0.47, 2.08, 38.69], [2.63, 2.08, 37.11], [0.5, 2.08, 36.3], [1.56, 3.99, 35.49], [0.5, 2.08, 33.9], [1.56, 3.99, 33.09], [2.62, 2.08, 32.27], [1.58, 4.0, 30.68], [2.66, 2.09, 29.88], [0.54, 2.08, 29.07], [2.74, 2.09, 27.51], [0.55, 2.07, 26.74], [1.52, 3.87, 25.87], [0.4, 5.9, 43.51], [1.5, 0.17, 42.7], [2.56, 5.9, 41.88], [1.53, 0.17, 40.32], [2.6, 5.9, 39.5], [0.47, 5.9, 38.69], [2.63, 5.9, 37.11], [0.5, 5.9, 36.3], [1.56, 0.17, 35.49], [0.5, 5.9, 33.9], [1.56, 0.17, 33.09], [2.62, 5.9, 32.27], [1.59, 0.17, 30.69], [2.66, 5.9, 29.87], [0.54, 5.91, 29.03], [2.71, 5.89, 27.43], [0.57, 5.91, 26.68], [1.67, 0.25, 25.87]], "largest_force_eV_per_A": 0.032}, "run_times": ["structure search with the learned potential PET-MAD and D3 (102 atoms): 311 s on 16 vCPUs (AMD EPYC).", "r²SCAN+rVV10 potentials and edges of a bulk crystal in our DFT code (10 atoms): 9 s on 16 vCPUs (AMD EPYC).", "HSE06 band edges of a bulk crystal in our DFT code (10 atoms): 13 s on 16 vCPUs (AMD EPYC).", "r²SCAN+rVV10 potentials and edges of a bulk crystal in our DFT code (3 atoms): 14 s on 16 vCPUs (AMD EPYC).", "HSE06 band edges of a bulk crystal in our DFT code (3 atoms): 74 s on 16 vCPUs (AMD EPYC).", "r²SCAN+rVV10 relaxation of a slab in our DFT code, 2 runs (72 to 102 atoms): 678 to 7,593 s each on 16 vCPUs (Intel Xeon).", "r²SCAN+rVV10 single point of a slab in our DFT code, 2 runs (72 to 102 atoms): 464 to 1,740 s each on 16 vCPUs (AMD EPYC, Intel Xeon).", "r²SCAN+rVV10 relaxation of a slab in our DFT code (30 atoms): 27 s on 16 vCPUs (AMD EPYC).", "r²SCAN+rVV10 single point of a slab in our DFT code (30 atoms): 26 s on 16 vCPUs (AMD EPYC)."]}